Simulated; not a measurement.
{"formula": "Y3Pd8Cu", "space_group": "R3m", "property": "Bader charges", "method": {"name": "r²SCAN, with Bader's analysis of the density", "program": "our DFT code", "known_error": "In our tests on over 100 crystals, our DFT code's and VASP's mean charges of an element differed by 0.01 e in the median, and by about 0.3 e at most, in perchlorates, where our DFT code's match a calculation with all the electrons."}, "notes": ["Sites are numbered by element in the order of the structure's list, and are given only where an element's atoms differ by 0.05 e or more.", "A Bader charge is not an oxidation state: in a salt it's usually smaller, and in an alloy it also counts how the atoms share the space.", "Our own script averages the atoms' charges, and gives any maximum of the density on a bond between two like atoms of a non-metal or metalloid to those atoms.", "Electrons between the atoms, as in an electride, count as an atom's unless the density has a maximum there."], "values": {"mean_charges_e": {"Y": 1.75, "Pd": -0.64, "Cu": -0.12}, "charges_of_unlike_sites_e": {"Pd1": -0.51, "Pd2": -0.73, "Pd3": -0.64, "Pd4": -0.66}, "mean_basin_volumes_Å3": {"Y": 15.3, "Pd": 19.1, "Cu": 17.0}}, "structure": {"cell": {"a": 5.338, "c": 26.244}, "sites": [["Y", "3a", 0, 0, 0], ["Y", "3a", 0, 0, 0.1318], ["Y", "3a", 0, 0, 0.5253], ["Pd", "3a", 0, 0, 0.321], ["Pd", "3a", 0, 0, 0.8212], ["Pd", "9b", 0.1669, 0.8331, 0.4045], ["Pd", "9b", 0.1681, 0.8319, 0.9045], ["Cu", "3a", 0, 0, 0.6482]], "relaxed_in": "r²SCAN", "starting_structure": "a guess, made by putting other elements into a known structure and scaling its cell"}, "ground_state": {"method": "r²SCAN", "program": "our DFT code", "energy_above_hull_meV_per_atom": 162, "magnetic_order": "none"}, "run_times": {"this_property": ["Our DFT code, r²SCAN single point with Bader charges (12 atoms, 500 k-points): 50 s on 4 vCPUs (AMD EPYC)."]}}